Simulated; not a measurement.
{"reaction": "Ir(EtCp)(CO) + SiH2Cl2 → IrH(SiHCl2)(EtCp)(CO)", "what": "Oxidative addition in the gas: the metal inserts into the Si–H bond of SiH2Cl2.", "abbreviations": {"EtCp": "ethylcyclopentadienyl, C7H9"}, "about": "One reaction of two uncharged molecules in the gas. The first is a precursor for atomic layer or chemical vapour deposition, a fragment of one or the product of its earlier exchanges, and the other a co-reactant, etchant, by-product or radical that it may meet. Such reactions run where doses overlap, and are only analogues of those on a surface. The reaction was listed by rule, so the same pair may react faster in another way, and its molecules may never have been made. Each is taken as a monomer, though some, such as BH3 and many of Al's, dimerise. Formulas show which atoms are joined, and no multiple bonds.", "method": {"program": "PySCF 2.15.1, in Gaussian basis sets with density fitting. Elements beyond Kr have scalar-relativistic core potentials, and lighter ones no relativity.", "search": "The learned potential OrbMol-v2 searched each molecule's shapes, conformers and spins. It sought the path from random guesses with the bonds half made, and by drawing the free molecules together, and followed each saddle down on both sides. Isomers of one complex are taken to interconvert freely.", "structures": "The lowest few forms of each molecule and the lowest path's saddles were relaxed in ωB97X-D3(BJ), in def2-TZVP with def2-SVP on C and H. So were that path's intermediates, and the reactants' complex and the deepest one where the potential binds them by over 34 kJ/mol, in one whole spin. That functional also gave the harmonic vibrations (by finite differences), the dipoles, the Mayer bond orders and the Hirshfeld charges, whose free atoms are spherical, spin-restricted Hartree–Fock ones.", "energies": "Single points on those structures in def2-TZVPD, with no counterpoise correction. ωB97M-V is the main method, and each molecule has the spin that is lowest in it. Open shells are unrestricted, and so is a singlet saddle, pair's complex or molecule with a partly filled d shell, where ωB97X-D3(BJ) finds that lower. Those states were tested for stability only in that functional, from which the others start. The d⁰ molecules of Cr, Ru and Os were tested too, unless a doubt says otherwise, but are taken as open shells only where all four functionals prefer that by 8 kJ/mol or more, since exact exchange favours it. Other singlet molecules are restricted and untested. r²SCAN has no exact exchange, and usually puts barriers too low. Spin–orbit coupling is left out, but for the levels of free O, OH and halogen atoms, which are from separate first-order PBE0 runs in our DFT code.", "thermal_terms": "Ideal gases at 1 bar, of rigid rotors with unscaled harmonic vibrations, each in one conformer. The entropy of modes under about 100 cm⁻¹ is damped by Grimme's formula. All the methods share these terms.", "rates": "Transition-state theory from the free reactants over each saddle, with Eckart's tunnelling. That is in series with their meeting, as hard spheres 5 Å across, and with the products' parting, by detailed balance with such a meeting (or for a single product, with its falling apart at kT/h). They're forward rates, in the limit of high pressure, with any complex in a steady state. An error of 10 kJ/mol changes one eightfold at 300 °C. The shared entropies' error can be tenfold too, and isn't in the spread."}, "known_errors": ["Against measurements on small molecules, ωB97M-V missed three of our five marks. Its reaction enthalpies are off by 7 kJ/mol on average (8%) in 27 cases with no transition metal, which passed, and by 20 (24%) in 14 with one, which missed. Its 16 rates of abstraction are off threefold on average, which passed. Its 12 other rates are off twentyfold, and their changes between like cases by 106%, which missed. The worst are its only two of transition metals: Ti(NMe2)4 with NH3 is ten million times too slow, for no known reason, and Fe(CO)4 with H2, which changes spin, 20,000 times too fast. Its 20 activation energies are off by 7 kJ/mol (42%), which missed. In that order CCSD(T), which lacks that Ti case, is off by 6%, 16%, elevenfold, eightfold and 21%. Four more cases have no calculated rate. Nearly all the rates are of silanes and germanes, and none is of Mo, W, Ru, Rh or Ir, nor of an exchange between centres, a silylation, an addition to an oxo or a transfer of O.", "In 47 random cases with a rate, most of them small, a separate search from other random starts gave one over ten times higher in 1 (2%), by 300,000 times, and over ten times lower in 2.", "DFT refines only the potential's lowest saddle for a stage, unless that fails. "], "molecules": {"Ir(EtCp)(CO)": {"spin": "triplet", "other_spins_over_it_kJ_mol": {"singlet, as one determinant that mixes spins (⟨S²⟩ is 0.46 in ωB97M-V), so the pure spin's gap can be twice this": {"ωB97M-V": 6.8, "PW6B95-D3(BJ)": 3.1, "PBE0-D3(BJ)": 6.2, "r²SCAN-D4": 9.1}}, "charges_e": ["Ir +0.02"], "dipole_D": 3.22, "symmetry_number": 1}, "SiH2Cl2": {"spin": "singlet", "reacting_bonds": ["Si–H 1.47 Å, order 0.94"], "charges_e": ["Si +0.35"], "dipole_D": 1.23, "symmetry_number": 2}, "IrH(SiHCl2)(EtCp)(CO)": {"spin": "singlet", "reacting_bonds": ["Ir–Si 2.29 Å, order 0.93", "Ir–H 1.59 Å, order 0.82"], "charges_e": ["Ir +0.06"], "dipole_D": 5.07, "symmetry_number": 1}}, "the_parted_bond_in_the_product": "Si–H 2.51 Å, order 0.10", "reaction_enthalpy_at_298_K_kJ_mol": {"ωB97M-V": -327.2, "PW6B95-D3(BJ)": -317.2, "PBE0-D3(BJ)": -327.7, "r²SCAN-D4": -316.3, "range": "11.4 kJ/mol, 4% of their mean size", "signs": "agree"}, "of_which_zero_point_kJ_mol": 8.0, "reaction_entropy_at_298_K_J_mol_K": -201.8, "ωB97M-V_reaction_free_energy_at_1_bar_kJ_mol": {"100 °C": -251.1, "200 °C": -230.0, "300 °C": -208.9, "400 °C": -187.8}, "paths": [{"whole_spin": "singlet", "tries": 88, "path": "The lowest found. A lower one may exist.", "stages": [{"no_barrier": "On the potential the free reactants can fall together into the product with no barrier. ωB97X-D3(BJ) single points at 24 places on that approach, from +15 to -366 kJ/mol over those molecules in their lowest spins, show none over 4 kJ/mol, though one between two of them wouldn't show, and that functional and basis tend to bind more than ωB97M-V does."}]}, {"whole_spin": "triplet", "tries": 208, "path": "The lowest found. A lower one may exist.", "stages": [{"saddle_between": "an intermediate with both the old and the new bonds and the product, by descents in DFT", "imaginary_mode_cm-1": "44i", "enthalpy_over_the_free_reactants_at_298_K_kJ_mol": {"ωB97M-V": -12.3, "PW6B95-D3(BJ)": -11.8, "PBE0-D3(BJ)": -24.4, "r²SCAN-D4": -29.2, "range": "17.4 kJ/mol, 90% of their mean size", "signs": "agree"}, "of_which_zero_point_kJ_mol": -7.4, "entropy_at_298_K_J_mol_K": -174.3, "parting": ["Si–H 2.18 Å, order 0.24"], "forming": ["Ir–Si 2.30 Å, order 0.89", "Ir–H 1.65 Å, order 0.69"], "charge_on_the_first_reactants_atoms_e": 0.2, "spin_on_them": 1.8, "structure_Å": "Ir 0.00 0.00 0.00; C 2.10 2.81 -1.56; H 2.16 1.77 -1.94; H 2.20 3.49 -2.42; H 2.96 2.98 -0.91; C 0.78 3.05 -0.83; H 0.75 4.09 -0.46; H -0.07 2.95 -1.53; C 0.55 2.15 0.35; C -0.73 1.93 1.00; H -1.68 2.35 0.67; C -0.51 1.25 2.24; H -1.28 0.92 2.93; C 0.86 0.92 2.30; H 1.34 0.31 3.07; C 1.51 1.45 1.12; H 2.58 1.40 0.93; C 1.01 -0.85 -1.40; O 1.68 -1.49 -2.08; Cl -2.86 -0.47 -1.83; Si -1.87 -1.32 -0.21; H -0.07 -1.28 1.03; H -1.77 -2.76 -0.52; Cl -3.20 -1.19 1.37"}], "lowest_complexes_found": [{"what": "an intermediate with both the old and the new bonds", "enthalpy_over_the_free_reactants_at_298_K_kJ_mol": {"ωB97M-V": -17.1, "PW6B95-D3(BJ)": -27.6, "PBE0-D3(BJ)": -33.4, "r²SCAN-D4": -34.2, "range": "17.1 kJ/mol, 61% of their mean size", "signs": "agree"}, "entropy_at_298_K_J_mol_K": -179.7, "parting": ["Si–H 1.61 Å, order 0.67"], "forming": ["Ir–Si 2.36 Å, order 0.69", "Ir–H 2.07 Å, order 0.18"], "other_bonds_between_the_two": ["Ir–Cl 3.05 Å, order 0.16"], "charge_on_the_first_reactants_atoms_e": 0.22, "spin_on_them": 1.45}]}], "rates": {"whole_spin": "singlet", "no_saddle": "The methods enter only by the reaction's free energy, so their agreement says nothing of the rate's error.", "°C": [100, 200, 300, 400], "log10_rate_constant_cm3_per_molecule_and_s": {"hard spheres": [-9.6, -9.5, -9.5, -9.5]}, "ωB97M-V_log10_chance_per_collision": [0.0, 0.0, 0.0, 0.0], "ωB97M-V_limited_at_300_°C_by": "the reactants' meeting, so this is only a ceiling, and the need to line up can make the real rate far lower"}, "doubts": ["A single product has to lose its energy in collisions, so at a reactor's low pressure the rate can be far lower, or the product may fall apart in another way.", "An open 5d shell has strong spin–orbit coupling, which is left out, and can move these energies by tens of kJ/mol.", "Some of these results are doubtful; see the notes after them."], "notes_on_the_results": {"doubts": ["On the potential the triplet saddle's descent towards the products stops in a strained form, about 21 kJ/mol over them. The way between the two wasn't sought, so the barrier may be higher.", "DFT didn't confirm the potential's lowest saddle for a stage of the triplet path, so the one given is from its next, which was up to 39 kJ/mol higher.", "In DFT the triplet path stops at an intermediate, and the rest of the way wasn't followed, so a higher saddle may have been missed.", "The rate is the singlet path's, which the reactants in their lowest spins can reach only by a change of spin. That crossing wasn't calculated, and can make it far slower.", "The triplet path, which the reactants enter with no crossing, gives a log10 rate constant of -14.3 at 300 °C in ωB97M-V, which is what would remain if they never crossed on the way in."]}, "run_times": ["search over shapes, conformers and spins, with the learned potential OrbMol-v2, 3 runs (5 to 24 atoms): 13 to 243 s each on 4 vCPUs (AMD EPYC, Intel Xeon).", "ωB97X-D3(BJ) relaxations and vibrations, and single points in four functionals, in PySCF, 2 runs (19 to 24 atoms): 2,675 to 5,716 s each on 16 vCPUs (AMD EPYC).", "ωB97X-D3(BJ) relaxations and vibrations, and single points in four functionals, in PySCF (5 atoms): 66 s on 4 vCPUs (AMD EPYC).", "search for a reaction's path, with the learned potential OrbMol-v2, 3 runs (24 atoms): 711 to 1,104 s each on 16 vCPUs (AMD EPYC, Intel Xeon).", "ωB97X-D3(BJ) single points along a path, in PySCF (24 atoms): 2,094 s on 16 vCPUs (AMD EPYC).", "ωB97X-D3(BJ) saddle search and vibrations, and single points in four functionals, in PySCF (24 atoms): 31,656 s on 16 vCPUs (AMD EPYC).", "ωB97X-D3(BJ) relaxation of a complex, its vibrations, and single points in four functionals, in PySCF (24 atoms): 7,528 s on 16 vCPUs (AMD EPYC)."]}